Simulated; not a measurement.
{"subject": "Diffusion of Mg along the Σ5 (310)[001] symmetric tilt boundary of Mo (bcc)", "series": ["Solutes and the host's own atoms diffusing along the Σ5 (310)[001] symmetric tilt boundary of Mo (bcc), in which the moving element changes", "Diffusion of Mg along grain boundaries of Mo (bcc), in which the boundary changes", "Diffusion of Mg along the Σ5 (310)[001] symmetric tilt boundary of metals, in which the host changes"], "method": "Plane-wave PAW r²SCAN, at a cutoff of 450 eV, with no spin–orbit coupling, zero-point energy, tunnelling or entropy. The periodic cell has 130 sites and one defect, 9.3 Å from its images. Its size is fixed, as are the atoms at its second boundary, 13.2 Å away. The perfect crystal's cell has 128 sites, and meshes that are about as dense. A learned potential proposed the defect's forms and the hops between them, some of several atoms at once, within about 4.5 Å of the boundary. An optimiser of ours then relaxed on r²SCAN's forces the forms that might be lowest, and the forms and saddles of the lowest routes, aiming at 0.03 eV/Å, on 5 k-points and with a Gaussian smearing of 0.25 eV. Those runs had no spin. It passed by those of the host's hops that the potential, corrected by the case's DFT results, put about 0.3 eV or more under their route's top. Hops in which atoms pass from site to site in a ring round the cell were left out. Each relaxed hop was traced from end to end, in steps that move no atom by more than about 1 Å, so a short one may have no points but its ends and its top. No frequencies were calculated. Each energy is a single point on 26 k-points, with a search for lower electronic states, extrapolated from a smearing of 0.15 eV. There the program solves a few k-points and interpolates to the rest, and the search's trials take a coarser mesh. The other methods are such single points on r²SCAN's deciding structures, on 26 k-points, scaled to their own volume of Mo: PBEsol (300 eV, lengths × 0.9932) and RPBE (300 eV, lengths × 1.008). Lengths, charges and moments are r²SCAN's. A route is a chain of hops that carries Mg on without end, at least partly along the named direction, and its migration barrier is its highest point over that defect's lowest form. A guest and its vacancy or extra atom travel together, within about half the cell's width, so routes on which they part are left out. Each activation energy counts from the lowest state in its own cell, so where the boundary binds the mover it can have a higher one than the crystal and still carry more. An activation energy adds the cost of forming that defect from the lowest state of Mg in the same cell, with the host's atoms taken from or given to the perfect crystal.", "known_errors": "In random cases without a gap, a second search, twice as hard and on another potential, changed the easiest direction's value by 0.03 eV on average (2% of the mean value), and by over 0.1 eV in 4 of 32, and the other direction's by 0.02 eV on average (1% of the mean value), and by over 0.1 eV in 3 of 32. In tests, mostly of metals' grain boundaries, a new search in a cell of about twice the area changed the easiest direction's value by 0.15 eV on average (8% of the mean value), and by over 0.1 eV in 7 of 12, and the other direction's by 0.13 eV on average (6% of the mean value), and by over 0.1 eV in 3 of 11. One ordered boundary or interface at 0 K isn't a real one, which is more disordered and has many routes.", "lab_check": "This sort missed its lab check, of activation energies in metals. Differences between guests in one metal were off by 0.41 eV, or 148% of their measured size. Differences between metals' self-diffusion were off by 0.50 eV, or 54% of their measured size. Most guests' measurements are of the triple product, which includes segregation, and were compared with the route's top over the guest in the perfect crystal. The median of three of our higher-energy boundaries stood for a polycrystal. Each was taken in its easiest direction, though a real polycrystal needs the harder ones too.", "clean_boundary": {"method": "r²SCAN", "crystal": "bcc", "sigma": 5, "disorientation_deg": 36.87, "energy_J_m2": 1.835, "excess_volume_A": 0.24, "work_of_separation_J_m2": 4.91, "roomiest_hole_radius_A": 2.19, "roomiest_hole_radius_in_the_bulk_A": 1.76, "repeat_in_coincidence_cells": 1, "found_by": "A search of 1,734 trials on interatomic potentials, ranked by the learned PET-MAD, varied the grains' slide, the boundary's number of atoms and its repeat, at the crystal's composition. r²SCAN relaxed the lowest candidates, and this is the lowest of those that ended soundly, or the simplest that ties with it."}, "doubts": ["Some of these results are doubtful; see the notes after them."], "in_the_perfect_crystal": [{"defect": "Mg on a site", "searched": {"PET-MAD": {"starts": 5, "forms": 1}, "r²SCAN": {"forms": 1}}, "forms": [{"form": "A", "Mg": {"neighbours_A": {"Mo": [2.78, 2.78, 2.78, 2.78, 2.78, 2.78, 2.78, 2.78, 3.12, 3.12, 3.12, 3.12, 3.12, 3.12]}, "next_atom_beyond_those_A": 4.46, "Voronoi_volume_A3": 16.1, "from_the_nearest_Mo_site_A": 0.0, "Bader_charge_e": 1.56}, "over_the_lowest_form_eV": {"r²SCAN": 0.0}}], "lowest_form_over_the_lowest_state_of_Mg_here_eV": {"r²SCAN": 0.0, "PBEsol": 0.0, "RPBE": 0.0}}, {"defect": "Mg in place of Mo, with one Mo vacancy", "searched": {"PET-MAD": {"starts": 25, "forms": 6, "paths": 12}, "r²SCAN": {"forms": 2, "paths": 2}}, "forms": [{"form": "A", "Mg": {"neighbours_A": {"Mo": [2.75, 2.75, 2.75, 2.82, 2.82, 2.82, 2.93, 3.03, 3.03, 3.03, 3.22, 3.22, 3.22]}, "next_atom_beyond_those_A": 4.27, "Voronoi_volume_A3": 18.2, "from_the_nearest_Mo_site_A": 0.19, "Bader_charge_e": 1.55}, "emptiest_Mo_site_before_it_was_emptied": {"neighbours_A": {"Mo": [2.73, 2.73, 2.73, 2.73, 2.73, 2.73, 2.73, 2.73, 3.15, 3.15, 3.15, 3.15, 3.15, 3.15]}, "next_atom_beyond_those_A": 4.46, "Voronoi_volume_A3": 15.6}, "nearest_atom_to_that_site_now_A": 2.54, "Mg_to_that_A": 2.54, "over_the_lowest_form_eV": {"r²SCAN": 0.0}}, {"form": "B", "Mg": {"neighbours_A": {"Mo": [2.78, 2.78, 2.78, 2.78, 2.78, 2.78, 2.78, 2.78, 3.11, 3.11, 3.11, 3.12, 3.13, 3.13]}, "next_atom_beyond_those_A": 4.45, "Voronoi_volume_A3": 16.2, "from_the_nearest_Mo_site_A": 0.01, "Bader_charge_e": 1.56}, "emptiest_Mo_site_before_it_was_emptied": {"neighbours_A": {"Mo": [2.73, 2.73, 2.73, 2.73, 2.73, 2.73, 2.73, 2.73, 3.15, 3.15, 3.15, 3.15, 3.15, 3.15]}, "next_atom_beyond_those_A": 4.46, "Voronoi_volume_A3": 15.6}, "nearest_atom_to_that_site_now_A": 2.68, "Mg_to_that_A": 4.45, "over_the_lowest_form_eV": {"r²SCAN": 0.2}}], "lowest_form_over_the_lowest_state_of_Mg_here_eV": {"r²SCAN": 2.92, "PBEsol": 2.84, "RPBE": 2.62}, "main_hops": [{"hop": 1, "between_forms": ["A", "A"], "atoms_that_move_A": [["Mg", 2.35]], "Mg_at_the_top": {"neighbours_A": {"Mo": [2.71, 2.71, 2.71, 2.71, 2.71, 2.71]}, "next_atom_beyond_those_A": 3.38, "Voronoi_volume_A3": 19.9, "Bader_charge_e": 1.54}, "top_over_its_two_ends_eV": {"r²SCAN": [0.64, 0.64]}, "top_over_the_lowest_form_eV": {"r²SCAN": 0.64}}, {"hop": 2, "between_forms": ["A", "B"], "atoms_that_move_A": [["Mo", 2.66]], "Mo_at_the_top": {"neighbours_A": {"Mo": [2.65, 2.66, 2.66, 2.69, 2.69, 2.7]}, "next_atom_beyond_those_A": 3.14, "Voronoi_volume_A3": 19.2, "Bader_charge_e": 0.04}, "top_over_its_two_ends_eV": {"r²SCAN": [1.4, 1.2]}, "top_over_the_lowest_form_eV": {"r²SCAN": 1.4}}], "lowest_route_in_any_direction": {"hops_in_a_repeat": 7, "repeat_A": 2.74, "highest_hop": 2, "migration_barrier_eV": {"r²SCAN": 1.4, "PBEsol": 1.31, "RPBE": 1.24}}}, {"defect": "Mg as an interstitial, or on a site beside an interstitial Mo atom", "not_calculated": "The learned potential put this defect's forms, and any routes that it found, over 1 eV above another's."}], "at_the_boundary": [{"defect": "Mg on a site", "searched": {"PET-MAD": {"starts": 21, "forms": 5}, "r²SCAN": {"forms": 3}}, "forms": [{"form": "A", "Mg": {"height_A": 0.0, "neighbours_A": {"Mo": [2.69, 2.69, 2.77, 2.78, 3.0, 3.0, 3.13, 3.13, 3.13, 3.13, 3.15, 3.16, 3.31, 3.31]}, "next_atom_beyond_those_A": 4.11, "Voronoi_volume_A3": 18.2, "from_the_nearest_Mo_site_A": 0.07, "Bader_charge_e": 1.55}, "over_the_lowest_form_eV": {"r²SCAN": 0.0}}, {"form": "B", "Mg": {"height_A": 1.17, "neighbours_A": {"Mo": [2.6, 2.7, 2.71, 2.75, 2.79, 2.8, 3.07, 3.1, 3.13, 3.13, 3.15, 3.17, 3.3]}, "next_atom_beyond_those_A": 3.91, "Voronoi_volume_A3": 17.2, "from_the_nearest_Mo_site_A": 0.04, "Bader_charge_e": 1.54}, "over_the_lowest_form_eV": {"r²SCAN": 0.07}}], "lowest_form_over_the_lowest_state_of_Mg_here_eV": {"r²SCAN": 0.0, "PBEsol": 0.0, "RPBE": 0.0}}, {"defect": "Mg in place of Mo, with one Mo vacancy", "searched": {"PET-MAD": {"starts": 167, "forms": 161, "paths": 884}, "r²SCAN": {"forms": 22, "paths": 19, "further_tops_looked_at": 26}}, "forms": [{"form": "A", "Mg": {"height_A": 0.08, "neighbours_A": {"Mo": [2.88, 2.9, 2.94, 3.07, 3.11, 3.11, 3.13, 3.2, 3.31, 3.46, 3.57, 3.61]}, "next_atom_beyond_those_A": 3.65, "Voronoi_volume_A3": 22.6, "from_the_nearest_Mo_site_A": 1.19, "Bader_charge_e": 1.55}, "emptiest_Mo_site_before_it_was_emptied": {"height_A": 1.19, "neighbours_A": {"Mo": [2.53, 2.63, 2.63, 2.64, 2.73, 2.77, 3.09, 3.09, 3.12, 3.15, 3.15, 3.2, 3.32]}, "next_atom_beyond_those_A": 3.95, "Voronoi_volume_A3": 16.4}, "nearest_atom_to_that_site_now_A": 1.36, "Mg_to_that_A": 1.36, "over_the_lowest_form_eV": {"r²SCAN": 0.0}}, {"form": "B", "Mg": {"height_A": 1.17, "neighbours_A": {"Mo": [2.59, 2.7, 2.7, 2.76, 2.78, 2.8, 3.05, 3.06, 3.12, 3.13, 3.13, 3.16, 3.35]}, "next_atom_beyond_those_A": 3.9, "Voronoi_volume_A3": 17.1, "from_the_nearest_Mo_site_A": 0.06, "Bader_charge_e": 1.54}, "emptiest_Mo_site_before_it_was_emptied": {"height_A": 1.19, "neighbours_A": {"Mo": [2.53, 2.63, 2.63, 2.64, 2.73, 2.77, 3.09, 3.09, 3.12, 3.15, 3.15, 3.2, 3.32]}, "next_atom_beyond_those_A": 3.95, "Voronoi_volume_A3": 16.4}, "nearest_atom_to_that_site_now_A": 2.22, "Mg_to_that_A": 5.97, "over_the_lowest_form_eV": {"r²SCAN": 0.93}}, {"form": "C", "Mg": {"height_A": 1.16, "neighbours_A": {"Mo": [2.6, 2.69, 2.71, 2.72, 2.79, 2.8, 3.05, 3.12, 3.13, 3.14, 3.16, 3.2, 3.27]}, "next_atom_beyond_those_A": 3.86, "Voronoi_volume_A3": 17.1, "from_the_nearest_Mo_site_A": 0.07, "Bader_charge_e": 1.54}, "emptiest_Mo_site_before_it_was_emptied": {"height_A": 0.0, "neighbours_A": {"Mo": [2.63, 2.63, 2.63, 2.63, 2.99, 2.99, 3.09, 3.09, 3.15, 3.15, 3.2, 3.2, 3.29, 3.29]}, "next_atom_beyond_those_A": 4.19, "Voronoi_volume_A3": 17.3}, "nearest_atom_to_that_site_now_A": 2.43, "Mg_to_that_A": 4.76, "over_the_lowest_form_eV": {"r²SCAN": 1.36}}, {"form": "D", "Mg": {"height_A": 1.16, "neighbours_A": {"Mo": [2.59, 2.7, 2.7, 2.74, 2.79, 2.82, 3.06, 3.15, 3.16, 3.16, 3.19, 3.22, 3.23]}, "next_atom_beyond_those_A": 3.86, "Voronoi_volume_A3": 17.3, "from_the_nearest_Mo_site_A": 0.08, "Bader_charge_e": 1.54}, "emptiest_Mo_site_before_it_was_emptied": {"height_A": 2.11, "neighbours_A": {"Mo": [2.63, 2.64, 2.7, 2.72, 2.73, 2.74, 2.77, 2.99, 3.12, 3.15, 3.15, 3.15, 3.17]}, "next_atom_beyond_those_A": 3.95, "Voronoi_volume_A3": 16.0}, "nearest_atom_to_that_site_now_A": 2.46, "Mg_to_that_A": 4.59, "over_the_lowest_form_eV": {"r²SCAN": 1.42}}, {"form": "E", "Mg": {"height_A": 1.13, "neighbours_A": {"Mo": [2.6, 2.67, 2.71, 2.76, 2.8, 2.85, 3.09, 3.11, 3.14, 3.15, 3.15, 3.18]}, "next_atom_beyond_those_A": 3.79, "Voronoi_volume_A3": 17.7, "from_the_nearest_Mo_site_A": 0.13, "Bader_charge_e": 1.52}, "emptiest_Mo_site_before_it_was_emptied": {"height_A": 0.0, "neighbours_A": {"Mo": [2.63, 2.63, 2.63, 2.63, 2.99, 2.99, 3.09, 3.09, 3.15, 3.15, 3.2, 3.2, 3.29, 3.29]}, "next_atom_beyond_those_A": 4.19, "Voronoi_volume_A3": 17.3}, "nearest_atom_to_that_site_now_A": 2.48, "Mg_to_that_A": 3.17, "over_the_lowest_form_eV": {"r²SCAN": 1.43}}], "lowest_form_over_the_lowest_state_of_Mg_here_eV": {"r²SCAN": 1.23, "PBEsol": 1.1, "RPBE": 1.0}, "main_hops": [{"hop": 1, "between_forms": ["one that isn't listed", "one that isn't listed"], "atoms_that_move_A": [["Mo", 2.47]], "Mo_at_the_top": {"height_A": 0.8, "neighbours_A": {"Mo": [2.64, 2.67, 2.71, 3.08, 3.09, 3.1, 3.17], "Mg": [2.82]}, "next_atom_beyond_those_A": 3.41, "Voronoi_volume_A3": 20.9, "Bader_charge_e": -0.03}, "top_over_the_lowest_form_eV": {"r²SCAN": 2.09}}, {"hop": 2, "between_forms": ["A", "E"], "atoms_that_move_A": [["Mo", 2.66], ["Mg", 1.16]], "Mg_at_the_top": {"height_A": 0.99, "neighbours_A": {"Mo": [2.62, 2.64, 2.79, 2.8, 2.84, 2.96, 2.99, 3.08, 3.09, 3.18, 3.27, 3.28]}, "next_atom_beyond_those_A": 3.59, "Voronoi_volume_A3": 18.1, "Bader_charge_e": 1.52}, "top_over_its_two_ends_eV": {"r²SCAN": [2.13, 0.69]}, "top_over_the_lowest_form_eV": {"r²SCAN": 2.13}}, {"hop": 3, "between_forms": ["one that isn't listed", "D"], "atoms_that_move_A": [["Mo", 2.76]], "Mo_at_the_top": {"height_A": 1.48, "neighbours_A": {"Mo": [2.55, 2.61, 2.68, 2.68, 2.73, 2.79]}, "next_atom_beyond_those_A": 3.41, "Voronoi_volume_A3": 19.5, "Bader_charge_e": 0.08}, "top_over_the_lowest_form_eV": {"r²SCAN": 2.16}}, {"hop": 4, "between_forms": ["D", "E"], "atoms_that_move_A": [["Mo", 2.4]], "Mo_at_the_top": {"height_A": 1.06, "neighbours_A": {"Mo": [2.55, 2.67, 2.78, 2.85, 2.99, 3.08, 3.11]}, "next_atom_beyond_those_A": 3.31, "Voronoi_volume_A3": 20.9, "Bader_charge_e": 0.14}, "top_over_its_two_ends_eV": {"r²SCAN": [0.76, 0.74]}, "top_over_the_lowest_form_eV": {"r²SCAN": 2.18}}, {"hop": 5, "between_forms": ["one that isn't listed", "one that isn't listed"], "atoms_that_move_A": [["Mo", 2.53]], "Mo_at_the_top": {"height_A": 0.9, "neighbours_A": {"Mo": [2.51, 2.59]}, "next_atom_beyond_those_A": 2.88, "Voronoi_volume_A3": 20.9, "Bader_charge_e": -0.04}, "top_over_the_lowest_form_eV": {"r²SCAN": 2.21}}, {"hop": 6, "between_forms": ["one that isn't listed", "one that isn't listed"], "atoms_that_move_A": [["Mo", 2.41], ["Mo", 1.14]], "Mo_at_the_top": {"height_A": 1.07, "neighbours_A": {"Mo": [2.53, 2.7, 2.82, 2.85, 2.93, 3.07, 3.08], "Mg": [3.26]}, "next_atom_beyond_those_A": 3.42, "Voronoi_volume_A3": 20.7, "Bader_charge_e": 0.08}, "top_over_the_lowest_form_eV": {"r²SCAN": 2.24}}, {"hop": 7, "between_forms": ["one that isn't listed", "one that isn't listed"], "atoms_that_move_A": [["Mo", 2.27]], "Mo_at_the_top": {"height_A": 0.63, "neighbours_A": {"Mo": [2.47, 2.61, 2.64, 2.68, 2.92, 2.99]}, "next_atom_beyond_those_A": 3.26, "Voronoi_volume_A3": 20.3, "Bader_charge_e": 0.13}, "top_over_the_lowest_form_eV": {"r²SCAN": 2.27}}, {"hop": 8, "between_forms": ["B", "C"], "atoms_that_move_A": [["Mo", 2.28]], "Mo_at_the_top": {"height_A": 0.62, "neighbours_A": {"Mo": [2.47, 2.62, 2.67, 2.69, 2.94, 2.95]}, "next_atom_beyond_those_A": 3.24, "Voronoi_volume_A3": 20.2, "Bader_charge_e": 0.13}, "top_over_its_two_ends_eV": {"r²SCAN": [1.35, 0.92]}, "top_over_the_lowest_form_eV": {"r²SCAN": 2.28}}], "lowest_route_along_[001]": {"hops_in_a_repeat": 16, "repeat_A": {"[001]": 3.15, "[1-30]": 0.0}, "highest_hop": 4, "migration_barrier_eV": {"r²SCAN": 2.18, "PBEsol": 2.26, "RPBE": 2.12}}, "lowest_route_along_[1-30]": {"hops_in_a_repeat": 22, "repeat_A": {"[001]": 1.58, "[1-30]": 4.98}, "highest_hop": 8, "migration_barrier_eV": {"r²SCAN": 2.28, "PBEsol": 2.4, "RPBE": 2.26}}}, {"defect": "Mg as an interstitial, or on a site beside an interstitial Mo atom", "searched": {"PET-MAD": {"starts": 160, "forms": 36, "paths": 863}, "r²SCAN": {"forms": 13, "paths": 15, "further_tops_looked_at": 39}}, "forms": [{"form": "A", "Mg": {"height_A": 1.13, "neighbours_A": {"Mo": [2.71, 2.74, 2.75, 2.76, 2.81, 2.87, 2.98, 3.07, 3.11, 3.17, 3.26, 3.32]}, "next_atom_beyond_those_A": 3.45, "Voronoi_volume_A3": 17.9, "from_the_nearest_Mo_site_A": 0.21, "Bader_charge_e": 1.54}, "Mo_atom_farthest_off_a_site": {"height_A": 0.03, "neighbours_A": {"Mo": [2.45, 2.46, 2.53, 2.54, 2.71, 2.72, 2.99, 3.01]}, "next_atom_beyond_those_A": 3.41, "Voronoi_volume_A3": 15.9, "from_the_nearest_Mo_site_A": 1.56}, "Mg_to_that_A": 3.67, "host_atoms_well_off_their_sites": 3, "over_the_lowest_form_eV": {"r²SCAN": 0.0}}, {"form": "B", "Mg": {"height_A": 1.05, "neighbours_A": {"Mo": [2.7, 2.72, 2.83, 2.83, 2.86, 2.91, 2.97, 3.02, 3.07, 3.1, 3.1, 3.19, 3.25]}, "next_atom_beyond_those_A": 3.51, "Voronoi_volume_A3": 17.6, "from_the_nearest_Mo_site_A": 0.37, "Bader_charge_e": 1.56}, "Mo_atom_farthest_off_a_site": {"height_A": 0.02, "neighbours_A": {"Mo": [2.47, 2.47, 2.53, 2.53, 2.72, 2.73, 2.98, 3.04]}, "next_atom_beyond_those_A": 3.39, "Voronoi_volume_A3": 16.0, "from_the_nearest_Mo_site_A": 1.55}, "Mg_to_that_A": 4.69, "host_atoms_well_off_their_sites": 3, "over_the_lowest_form_eV": {"r²SCAN": 0.04}}, {"form": "C", "Mg": {"height_A": 0.13, "neighbours_A": {"Mo": [2.66, 2.71, 2.71, 2.72, 2.85, 2.85, 2.86, 3.01, 3.09, 3.17, 3.23]}, "next_atom_beyond_those_A": 3.45, "Voronoi_volume_A3": 17.4, "from_the_nearest_Mo_site_A": 0.37, "Bader_charge_e": 1.54}, "Mo_atom_farthest_off_a_site": {"height_A": 0.01, "neighbours_A": {"Mo": [2.42, 2.43, 2.5, 2.52, 2.83, 2.83, 2.87, 2.87]}, "next_atom_beyond_those_A": 3.36, "Voronoi_volume_A3": 15.7, "from_the_nearest_Mo_site_A": 1.63}, "Mg_to_that_A": 5.1, "host_atoms_well_off_their_sites": 3, "over_the_lowest_form_eV": {"r²SCAN": 0.24}}, {"form": "D", "Mg": {"height_A": 0.14, "neighbours_A": {"Mo": [2.66, 2.71, 2.71, 2.72, 2.84, 2.85, 2.85, 3.01, 3.09, 3.17, 3.22]}, "next_atom_beyond_those_A": 3.47, "Voronoi_volume_A3": 17.4, "from_the_nearest_Mo_site_A": 0.38, "Bader_charge_e": 1.54}, "Mo_atom_farthest_off_a_site": {"height_A": 0.0, "neighbours_A": {"Mo": [2.42, 2.43, 2.5, 2.52, 2.83, 2.84, 2.86, 2.87]}, "next_atom_beyond_those_A": 3.37, "Voronoi_volume_A3": 15.7, "from_the_nearest_Mo_site_A": 1.64}, "Mg_to_that_A": 5.1, "host_atoms_well_off_their_sites": 3, "over_the_lowest_form_eV": {"r²SCAN": 0.24}}, {"form": "E", "Mg": {"height_A": 0.02, "neighbours_A": {"Mo": [2.74, 2.76, 2.84, 2.92, 2.97, 2.97, 3.02, 3.04, 3.06, 3.14, 3.23, 3.35, 3.35, 3.42, 3.45]}, "next_atom_beyond_those_A": 3.99, "Voronoi_volume_A3": 18.9, "from_the_nearest_Mo_site_A": 0.15, "Bader_charge_e": 1.55}, "Mo_atom_farthest_off_a_site": {"height_A": 0.47, "neighbours_A": {"Mo": [2.42, 2.51, 2.6, 2.61, 2.64, 2.67, 2.84, 2.96], "Mg": [2.97]}, "next_atom_beyond_those_A": 3.09, "Voronoi_volume_A3": 15.0, "from_the_nearest_Mo_site_A": 1.38}, "Mg_to_that_A": 2.97, "host_atoms_well_off_their_sites": 2, "over_the_lowest_form_eV": {"r²SCAN": 0.47}}, {"form": "F", "Mg": {"height_A": 1.35, "neighbours_A": {"Mo": [2.42, 2.43, 2.68, 2.73, 2.73, 2.74, 2.78, 2.79, 2.81]}, "next_atom_beyond_those_A": 3.18, "Voronoi_volume_A3": 15.1, "from_the_nearest_Mo_site_A": 0.8, "Bader_charge_e": 1.5}, "Mo_atom_farthest_off_a_site": {"height_A": 0.29, "neighbours_A": {"Mo": [2.4, 2.46, 2.57, 2.59, 2.65, 2.66, 2.81, 3.01], "Mg": [2.42]}, "next_atom_beyond_those_A": 3.39, "Voronoi_volume_A3": 13.9, "from_the_nearest_Mo_site_A": 1.66}, "Mg_to_that_A": 2.42, "host_atoms_well_off_their_sites": 1, "over_the_lowest_form_eV": {"r²SCAN": 0.75}}], "lowest_form_over_the_lowest_state_of_Mg_here_eV": {"r²SCAN": 1.98, "PBEsol": 1.9, "RPBE": 1.85}, "main_hops": [{"hop": 1, "between_forms": ["E", "C"], "atoms_that_move_A": [["Mo", 1.76], ["Mo", 1.31], ["Mo", 1.09], ["Mo", 0.85]], "Mo_at_the_top": {"height_A": 0.95, "neighbours_A": {"Mo": [2.43, 2.46, 2.52, 2.6, 2.62, 2.63, 2.92], "Mg": [2.68]}, "next_atom_beyond_those_A": 3.35, "Voronoi_volume_A3": 15.0, "Bader_charge_e": -0.39}, "top_over_its_two_ends_eV": {"r²SCAN": [0.31, 0.53]}, "top_over_the_lowest_form_eV": {"r²SCAN": 0.78}}, {"hop": 2, "between_forms": ["F", "one that isn't listed"], "atoms_that_move_A": [["Mg", 2.44], ["Mo", 1.69]], "Mg_at_the_top": {"height_A": 1.07, "neighbours_A": {"Mo": [2.5, 2.53, 2.56, 2.61, 2.66, 2.87, 3.03, 3.04]}, "next_atom_beyond_those_A": 3.29, "Voronoi_volume_A3": 16.6, "Bader_charge_e": 1.51}, "top_over_the_lowest_form_eV": {"r²SCAN": 0.98}}, {"hop": 3, "between_forms": ["F", "D"], "atoms_that_move_A": [["Mg", 2.32], ["Mo", 2.28], ["Mo", 1.65], ["Mo", 1.56], ["Mo", 0.87]], "Mg_at_the_top": {"height_A": 0.99, "neighbours_A": {"Mo": [2.51, 2.52, 2.53, 2.55, 2.59, 2.68, 2.71]}, "next_atom_beyond_those_A": 3.02, "Voronoi_volume_A3": 15.5, "Bader_charge_e": 1.47}, "top_over_its_two_ends_eV": {"r²SCAN": [0.26, 0.76]}, "top_over_the_lowest_form_eV": {"r²SCAN": 1.0}}], "lowest_route_along_[001]": {"hops_in_a_repeat": 6, "repeat_A": {"[001]": 3.15, "[1-30]": 0.0}, "highest_hop": 1, "migration_barrier_eV": {"r²SCAN": 0.78, "PBEsol": 0.74, "RPBE": 0.67}}, "lowest_route_along_[1-30]": {"hops_in_a_repeat": 4, "repeat_A": {"[001]": 1.58, "[1-30]": 4.98}, "highest_hop": 3, "migration_barrier_eV": {"r²SCAN": 1.0, "PBEsol": 0.98, "RPBE": 0.94}}}], "result": {"in the perfect crystal": {"carried_in_r²SCAN_by": "Mg in place of Mo, with one Mo vacancy", "activation_energy_eV": {"r²SCAN": 4.31, "PBEsol": 4.15, "RPBE": 3.86}}, "along [001]": {"carried_in_r²SCAN_by": "Mg as an interstitial, or on a site beside an interstitial Mo atom", "activation_energy_eV": {"r²SCAN": 2.76, "PBEsol": 2.64, "RPBE": 2.52}}, "along [1-30]": {"carried_in_r²SCAN_by": "Mg as an interstitial, or on a site beside an interstitial Mo atom", "activation_energy_eV": {"r²SCAN": 2.99, "PBEsol": 2.88, "RPBE": 2.8}}, "segregation_energy_eV_negative_if_bound": {"r²SCAN": -0.23, "PBEsol": -0.19, "RPBE": -0.22}, "easiest_top_over_the_lowest_state_in_the_perfect_crystal_eV": {"r²SCAN": 2.53, "PBEsol": 2.44, "RPBE": 2.3}, "easiest_direction_less_the_perfect_crystal_eV": {"r²SCAN": -1.55, "PBEsol": -1.51, "RPBE": -1.34}, "agreement": "The methods agree on the sign. In r²SCAN, PBEsol and RPBE the activation energy is lower along the boundary. They span 0.21 eV, or 14% of the largest.", "with_the_segregation_energy_counted": {"about": "That difference plus the segregation energy is the change in the activation energy of the flux of Mg, while it's dilute and in equilibrium with the perfect crystal. A strongly bound one soon fills its sites, and then gains less.", "easiest_direction_less_the_perfect_crystal_eV": {"r²SCAN": -1.79, "PBEsol": -1.7, "RPBE": -1.56}, "agreement": "The methods agree on the sign. In r²SCAN, PBEsol and RPBE that flux has a lower activation energy along the boundary. They span 0.23 eV, or 13% of the largest."}, "log10_rates": {"about": "The common logarithm of (kT/h) exp(−E/kT), per second, with that activation energy as E. The prefactor is assumed, and entropies and correlation are left out, so it may be off by a few powers of ten.", "at_100_C": {"easiest direction": {"r²SCAN": -24.4, "PBEsol": -22.8, "RPBE": -21.1, "spread": 3.3}, "perfect crystal": {"r²SCAN": -45.3, "PBEsol": -43.2, "RPBE": -39.2, "spread": 6.1}}, "at_400_C": {"easiest direction": {"r²SCAN": -7.5, "PBEsol": -6.6, "RPBE": -5.7, "spread": 1.8}, "perfect crystal": {"r²SCAN": -19.1, "PBEsol": -17.9, "RPBE": -15.8, "spread": 3.3}}}}, "structures": {"of": "Mg as an interstitial, or on a site beside an interstitial Mo atom, at the boundary, relaxed in r²SCAN", "cell_A": [[7.8769, 4.9818, 0.0], [-7.8769, 4.9818, 0.0], [0.0, 0.0, 26.3914]], "boundary_at_z_A": 13.2, "symbols": "Mo Mo Mo Mo Mo Mo Mo Mo Mo Mo Mo Mo Mo Mo Mo Mo Mo Mo Mo Mo Mo Mo Mo Mo Mo Mo Mo Mo Mo Mo Mo Mo Mo Mo Mo Mo Mo Mo Mo Mo Mo Mo Mo Mo Mo Mo Mo Mo Mo Mo Mo Mo Mo Mo Mo Mo Mo Mo Mo Mo Mo Mo Mo Mo Mo Mo Mo Mo Mo Mo Mo Mo Mo Mo Mo Mo Mo Mo Mo Mo Mo Mo Mo Mo Mo Mo Mo Mo Mo Mo Mo Mo Mo Mo Mo Mo Mo Mo Mo Mo Mo Mo Mo Mo Mo Mo Mo Mo Mo Mo Mo Mo Mo Mo Mo Mo Mo Mo Mo Mo Mo Mo Mo Mo Mo Mo Mo Mo Mo Mo Mg", "lowest_form_A": [[-3.15, 9.43, 0.0], [-3.57, 6.48, 1.19], [-2.73, 6.48, 25.2], [0.0, 9.43, 0.0], [-0.42, 6.48, 1.19], [0.42, 6.48, 25.2], [1.58, 4.44, 0.0], [1.15, 1.5, 1.19], [2.0, 1.5, 25.2], [3.15, 9.43, 0.0], [2.73, 6.48, 1.19], [3.57, 6.48, 25.2], [6.3, 9.43, 0.0], [5.88, 6.48, 1.19], [6.72, 6.48, 25.2], [-1.92, 8.48, 2.09], [-1.96, 5.47, 3.09], [-3.56, 7.48, 4.09], [-2.0, 9.47, 5.06], [-2.02, 6.48, 6.06], [-3.62, 8.48, 7.05], [-3.63, 5.49, 8.05], [-2.08, 7.48, 9.03], [-0.57, 9.47, 10.06], [-3.62, 6.47, 11.01], [-2.26, 8.46, 11.99], [-1.58, 5.55, 13.18], [-0.84, 8.44, 14.35], [-2.61, 6.43, 15.41], [-2.55, 9.47, 16.37], [-1.06, 7.46, 17.36], [-2.66, 5.48, 18.37], [-2.68, 8.47, 19.34], [-1.13, 6.46, 20.34], [-1.15, 9.46, 21.33], [-2.74, 7.47, 22.3], [-4.34, 5.47, 23.3], [-1.23, 8.47, 24.3], [1.23, 8.48, 2.1], [1.19, 5.47, 3.09], [-0.4, 7.48, 4.09], [1.16, 9.47, 5.06], [1.13, 6.48, 6.05], [-0.47, 8.49, 7.06], [-0.48, 5.5, 8.04], [1.05, 7.49, 9.02], [2.64, 9.51, 10.04], [-0.5, 6.5, 11.03], [0.95, 8.57, 12.02], [1.29, 5.53, 13.1], [2.24, 8.35, 14.33], [0.49, 6.45, 15.38], [0.58, 9.43, 16.36], [2.09, 7.47, 17.36], [0.49, 5.47, 18.34], [0.47, 8.46, 19.33], [2.02, 6.47, 20.34], [2.0, 9.45, 21.34], [0.41, 7.47, 22.3], [-1.19, 5.46, 23.31], [1.93, 8.47, 24.3], [2.8, 3.5, 2.1], [2.76, 0.49, 3.09], [1.17, 2.5, 4.09], [2.73, 4.49, 5.06], [2.71, 1.5, 6.05], [1.11, 3.5, 7.06], [1.09, 0.5, 8.04], [2.65, 2.5, 9.01], [4.16, 4.47, 10.01], [0.9, 0.85, 13.51], [2.47, 3.41, 11.96], [3.48, 0.59, 13.32], [1.02, 1.45, 10.99], [2.17, 1.51, 15.56], [2.06, 4.5, 16.38], [3.68, 2.51, 17.35], [2.06, 0.48, 18.39], [2.05, 3.49, 19.36], [3.6, 1.48, 20.33], [3.57, 4.47, 21.33], [1.98, 2.49, 22.3], [0.39, 0.48, 23.31], [3.5, 3.49, 24.3], [4.38, 8.48, 2.1], [4.34, 5.47, 3.09], [2.75, 7.49, 4.09], [4.31, 9.47, 5.07], [4.28, 6.48, 6.05], [2.68, 8.49, 7.05], [2.66, 5.49, 8.02], [4.21, 7.5, 8.98], [5.83, 9.5, 10.02], [2.56, 6.56, 10.9], [4.27, 8.5, 11.96], [3.91, 5.8, 12.86], [5.3, 8.36, 14.38], [3.69, 6.4, 15.39], [3.68, 9.43, 16.35], [5.21, 7.47, 17.4], [3.64, 5.46, 18.35], [3.62, 8.46, 19.34], [5.17, 6.47, 20.34], [5.15, 9.46, 21.33], [3.56, 7.47, 22.3], [1.96, 5.46, 23.3], [5.08, 8.47, 24.3], [7.53, 8.48, 2.09], [7.49, 5.47, 3.09], [5.9, 7.48, 4.09], [7.46, 9.47, 5.06], [7.44, 6.48, 6.04], [5.84, 8.49, 7.04], [5.81, 5.48, 8.0], [7.38, 7.49, 8.99], [8.93, 9.47, 10.05], [5.7, 6.5, 10.82], [7.3, 8.39, 12.01], [6.35, 5.81, 13.17], [8.33, 8.48, 14.46], [6.9, 6.47, 15.56], [6.77, 9.47, 16.38], [8.39, 7.47, 17.42], [6.79, 5.46, 18.38], [6.77, 8.46, 19.34], [8.32, 6.46, 20.36], [8.3, 9.46, 21.32], [6.71, 7.48, 22.3], [5.11, 5.46, 23.3], [8.23, 8.48, 24.3], [3.77, 3.47, 14.33]], "top_of_the_easiest_route_A": [[-3.15, 9.43, 0.0], [-3.57, 6.48, 1.19], [-2.73, 6.48, 25.2], [0.0, 9.43, 0.0], [-0.42, 6.48, 1.19], [0.42, 6.48, 25.2], [1.58, 4.44, 0.0], [1.15, 1.5, 1.19], [2.0, 1.5, 25.2], [3.15, 9.43, 0.0], [2.73, 6.48, 1.19], [3.57, 6.48, 25.2], [6.3, 9.43, 0.0], [5.88, 6.48, 1.19], [6.72, 6.48, 25.2], [-1.9, 8.48, 2.09], [-1.93, 5.48, 3.09], [-3.5, 7.5, 4.09], [-1.94, 9.49, 5.06], [-1.94, 6.51, 6.05], [-3.53, 8.51, 7.05], [-3.54, 5.52, 8.02], [-1.97, 7.53, 9.01], [-0.42, 9.52, 10.02], [-3.5, 6.52, 10.93], [-2.09, 8.46, 11.98], [-1.53, 5.53, 13.19], [-1.17, 8.42, 14.41], [-2.72, 6.42, 15.4], [-2.74, 9.41, 16.39], [-1.19, 7.4, 17.36], [-2.77, 5.43, 18.34], [-2.76, 8.44, 19.35], [-1.2, 6.44, 20.34], [-1.21, 9.44, 21.33], [-2.79, 7.46, 22.31], [-4.37, 5.46, 23.31], [-1.24, 8.47, 24.3], [1.25, 8.49, 2.1], [1.22, 5.48, 3.09], [-0.35, 7.5, 4.08], [1.21, 9.49, 5.07], [1.21, 6.5, 6.05], [-0.38, 8.51, 7.04], [-0.38, 5.53, 8.05], [1.18, 7.52, 9.02], [2.75, 9.53, 10.04], [-0.37, 6.53, 11.03], [1.07, 8.49, 11.92], [1.48, 5.46, 13.14], [1.0, 9.88, 14.15], [0.4, 6.42, 15.31], [0.37, 9.38, 16.53], [1.97, 7.44, 17.33], [0.38, 5.45, 18.33], [0.39, 8.43, 19.38], [1.95, 6.45, 20.32], [1.94, 9.44, 21.33], [0.36, 7.46, 22.31], [-1.22, 5.46, 23.3], [1.91, 8.47, 24.3], [2.82, 3.5, 2.09], [2.8, 0.5, 3.09], [1.22, 2.52, 4.09], [2.79, 4.51, 5.06], [2.78, 1.52, 6.05], [1.2, 3.53, 7.05], [1.2, 0.54, 8.05], [2.76, 2.52, 9.02], [4.3, 4.54, 10.02], [1.17, 1.54, 11.03], [2.71, 3.48, 11.95], [2.56, 7.82, 13.88], [3.62, 3.51, 14.4], [2.09, 1.58, 15.6], [1.94, 4.47, 16.36], [3.58, 2.47, 17.42], [1.98, 0.46, 18.39], [1.96, 3.47, 19.35], [3.53, 1.46, 20.35], [3.52, 4.46, 21.33], [1.93, 2.48, 22.3], [0.36, 0.48, 23.31], [3.48, 3.49, 24.3], [4.4, 8.48, 2.09], [4.37, 5.48, 3.09], [2.8, 7.5, 4.09], [4.37, 9.49, 5.06], [4.36, 6.5, 6.04], [2.77, 8.52, 7.06], [2.76, 5.52, 8.03], [4.32, 7.53, 8.98], [5.92, 9.55, 9.99], [2.76, 6.52, 11.02], [4.34, 8.51, 11.9], [4.5, 5.59, 13.13], [5.35, 8.36, 14.31], [3.6, 6.31, 15.48], [3.55, 9.4, 16.27], [5.14, 7.44, 17.36], [3.53, 5.44, 18.38], [3.54, 8.44, 19.31], [5.1, 6.45, 20.34], [5.09, 9.44, 21.32], [3.51, 7.46, 22.3], [1.93, 5.46, 23.3], [5.06, 8.47, 24.3], [7.55, 8.48, 2.09], [7.52, 5.48, 3.09], [5.95, 7.5, 4.08], [7.52, 9.49, 5.07], [7.51, 6.51, 6.05], [5.92, 8.51, 7.04], [5.91, 5.52, 8.01], [7.51, 7.53, 9.0], [9.08, 9.54, 10.02], [5.82, 6.58, 10.86], [7.46, 8.56, 11.92], [7.13, 5.88, 12.77], [8.38, 8.24, 14.32], [6.7, 6.37, 15.42], [6.72, 9.42, 16.31], [8.26, 7.44, 17.4], [6.68, 5.44, 18.39], [6.68, 8.45, 19.33], [8.25, 6.45, 20.35], [8.24, 9.45, 21.32], [6.66, 7.46, 22.3], [5.08, 5.46, 23.31], [8.21, 8.47, 24.3], [3.4, 0.73, 13.28]]}, "notes_on_the_results": {"doubts": ["For Mg as an interstitial, or on a site beside an interstitial Mo atom, at the boundary: in its lowest form the two sides have sheared by 0.4 Å, which one defect couldn't do to a wide boundary, so its energy depends on the cell's coverage.", "For Mg as an interstitial, or on a site beside an interstitial Mo atom, at the boundary: its highest hop along [1-30] moves 5 atoms at once, by 8.7 Å in all, in a cell only 9.3 Å wide, so its barrier may depend on that width."]}, "run_times": ["search for forms and paths on the learned potential PET-MAD, 30 runs (127 to 131 atoms): 1 to 3,639 s each on 8 vCPUs (AMD EPYC, AMD EPYC 9755, Intel Xeon).", "search for forms and paths on the learned potential PET-MAD, 3 runs (129 to 131 atoms): 39 to 4,563 s each on 16 vCPUs (AMD EPYC, AMD EPYC 9755).", "force constants on the learned potential PET-MAD, from which DFT's optimiser starts, 27 runs (129 to 131 atoms): 26 to 121 s each on 8 vCPUs (AMD EPYC, AMD EPYC 9755, Intel Xeon).", "r²SCAN relaxations of forms, paths and saddles in the DFT code, 37 runs (129 to 131 atoms): 12 to 203 s each on one H100.", "r²SCAN single point, with a search for lower electronic states, in the DFT code, 29 runs (127 to 131 atoms): 32 to 54 s each on one H100.", "PBEsol stresses of the perfect crystal, for its lattice, in the DFT code (1 atoms): 5 s on 16 vCPUs (AMD EPYC).", "PBEsol single point, with a search for lower electronic states, in the DFT code, 14 runs (127 to 131 atoms): 20 to 33 s each on one H100.", "RPBE stresses of the perfect crystal, for its lattice, in the DFT code (1 atoms): 4 s on 16 vCPUs (AMD EPYC).", "RPBE single point, with a search for lower electronic states, in the DFT code, 14 runs (127 to 131 atoms): 19 to 29 s each on one H100.", "r²SCAN single point, with a search for lower electronic states, in the DFT code, 2 runs (128 to 130 atoms): 265 to 606 s each on 16 vCPUs (AMD EPYC).", "PBEsol single point, with a search for lower electronic states, in the DFT code, 2 runs (128 to 130 atoms): 143 to 260 s each on 16 vCPUs (AMD EPYC).", "RPBE single point, with a search for lower electronic states, in the DFT code, 2 runs (128 to 130 atoms): 108 to 254 s each on 16 vCPUs (AMD EPYC).", "r²SCAN relaxations of forms, paths and saddles in the DFT code, 5 runs (127 to 128 atoms): 361 to 1,379 s each on 8 vCPUs (AMD EPYC 9755)."]}